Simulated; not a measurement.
{"series": "Adsorption of NHx on bare α-Al₂O₃(1-102)", "what_changes": "the number of H", "about": "These values are gathered from the members' own records, and the series may have further members that aren't given here. A pair of members is compared in the methods that have both. The methods disagree on it if two put it in opposite orders, each by more than any stated margin, and it's otherwise too close to tell if one is within that margin. Signs are counted likewise. A percentage is null where the mean size is within the margin. Agreement between methods doesn't show that they're right.", "quantities": [{"quantity": "adsorption energy, in eV", "methods_and_checks": ["Plane-wave PAW DFT, with one adsorbate in a periodic slab's cell. A learned potential proposed the poses, r²SCAN+rVV10 relaxed the best, and the other functionals took its lowest structure, which they relaxed again on metals and left as it was elsewhere, so another form may be lower in them. Each value is for the lowest structure found in which the adsorbate stays whole, counted from the clean slab and the free adsorbate, and is negative for binding. A member that reacted in every start, or in effect in its lowest structure, is missing. Reactions weren't searched for and no barrier was calculated, so a member with no remark on a lower product may be only metastable too. Members can also differ in their cell, as each one's coverage shows, and unlike surfaces in their slab's thickness and in how fully they're ended."], "members": [{"member": "N", "note": "0.8 per nm²; N bonded to the surface's Al at 1.91 Å; its class is unchecked against measurements", "r²SCAN+rVV10": -0.84, "rev-vdW-DF2": -1.13, "RPBE-D3": -1.02, "HSE06-D3": -0.9, "ωB97M-V": -0.78}, {"member": "NH2", "note": "0.8 per nm²; N bonded to the surface's Al at 1.96 Å, hydrogen-bonded; its class is unchecked against measurements", "r²SCAN+rVV10": -1.56, "rev-vdW-DF2": -1.52, "RPBE-D3": -1.4, "HSE06-D3": -1.48, "ωB97M-V": -1.46}, {"member": "NH3", "note": "0.8 per nm²; N bonded to the surface's Al at 1.99 Å, hydrogen-bonded", "r²SCAN+rVV10": -1.76, "rev-vdW-DF2": -1.63, "RPBE-D3": -1.56, "HSE06-D3": -1.73, "ωB97M-V": -1.72}], "agreement": {"margin": 0.05, "all methods": {"on_each_member's_sign": {"agree": 3, "disagree": 0}, "on_each_pair's_order": {"agree": 3, "disagree": 0}}, "rev-vdW-DF2 against r²SCAN+rVV10": {"on_each_member's_sign": {"agree": 3, "disagree": 0}, "on_each_pair's_order": {"agree": 3, "disagree": 0}, "mean_difference": -0.04, "mean_absolute_difference_as_percent_of_the_mean_size": 11.1, "mean_absolute_difference_in_changes_between_members_as_percent_of_their_mean_size": 45.7}, "RPBE-D3 against r²SCAN+rVV10": {"on_each_member's_sign": {"agree": 3, "disagree": 0}, "on_each_pair's_order": {"agree": 3, "disagree": 0}, "mean_difference": 0.06, "mean_absolute_difference_as_percent_of_the_mean_size": 13.0, "mean_absolute_difference_in_changes_between_members_as_percent_of_their_mean_size": 41.3}, "HSE06-D3 against r²SCAN+rVV10": {"on_each_member's_sign": {"agree": 3, "disagree": 0}, "on_each_pair's_order": {"agree": 3, "disagree": 0}, "mean_difference": 0.0167, "mean_absolute_difference_as_percent_of_the_mean_size": 4.1, "mean_absolute_difference_in_changes_between_members_as_percent_of_their_mean_size": 15.2}, "ωB97M-V against r²SCAN+rVV10": {"on_each_member's_sign": {"agree": 3, "disagree": 0}, "on_each_pair's_order": {"agree": 3, "disagree": 0}, "mean_difference": 0.0667, "mean_absolute_difference_as_percent_of_the_mean_size": 4.8, "mean_absolute_difference_in_changes_between_members_as_percent_of_their_mean_size": 6.5}}}]}